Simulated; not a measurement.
{"formula": "Ti5Pt3O", "space_group": "P6_3/mcm", "property": "orbital make-up of the electronic states", "method": {"name": "r²SCAN, with Löwdin's projections of the states", "program": "our DFT code", "known_error": "In our tests on 61 crystals, our DFT code and VASP agreed within 0.05 eV on a centre and 1 point on a share nine times in ten, but another choice of orbitals often changes a share by 10 to 60% of itself, and typically moves a centre by 0.1 eV, or by 0.3 for an early metal's d and 0.7 for a metal's p."}, "notes": ["Our DFT code projects the states on free atoms' orbitals, made orthogonal by Löwdin's method, and our own script averages over energy, so counts and shares are approximate.", "A shell's centre is the mean energy of the middle 80% of its filled states, over all its element's atoms, and its marks are the means around their 10% and 90% points. Its count includes its share of the bonds, so a formally empty shell has one too.", "What a shell has below the lowest energy that is counted, as in the 2s bands of N, O and F, is left out, so its count can be short.", "Energies are from the Fermi level, and states are counted down to −12 eV. A shell may have gaps between its marks, so its centre is a mean and needn't be a level. Weight in a distant band can pull a mark far out, and the centre too.", "Densities of states are of both spins, and are converged to about 5%, except beside narrow peaks and in dips. Those at the Fermi level are averaged over about 0.1 eV, so beside a steep edge they take in its tail.", "The rest of the states lies in shells that aren't named, such as most elements' outer s, or in no orbital, as between the atoms. Most metals' empty p shells aren't projected on, so their neighbours' counts and shares take in part of that weight.", "These states are calculated without spin–orbit coupling, which would split Pt 5d."], "structure": {"cell": {"a": 7.748, "c": 4.986}, "sites": [["Ti", "4d", "1/3", "2/3", 0], ["Ti", "6g", 0.2322, 0, 0.25], ["Pt", "6g", 0.596, 0, 0.25], ["O", "2b", 0, 0, 0]], "relaxed_in": "r²SCAN", "starting_structure": "a guess, made by putting other elements into another crystal's structure, and relaxing or resizing it with learned potentials"}, "values": {"filled_shells": {"Ti 3d": {"electrons_per_atom": 2.8, "centre_eV": -2.25, "lower_mark_eV": -5.7, "upper_mark_eV": -0.3}, "Pt 5d": {"electrons_per_atom": 8.8, "centre_eV": -4.32, "lower_mark_eV": -5.5, "upper_mark_eV": -2.8}, "O 2p": {"electrons_per_atom": 5.0, "centre_eV": -6.64, "lower_mark_eV": -8.0, "upper_mark_eV": -4.2}}, "states_at_the_fermi_level_per_eV_per_atom": 0.84, "mean_states_per_eV_per_atom_in_ranges_from_the_fermi_level": {"−1.5 to 0 eV": 0.71, "−0.3 to 0 eV": 0.68, "0 to 0.3 eV": 1.11, "0 to 1.5 eV": 0.97}, "shares_at_the_fermi_level_percent": {"Ti 3d": 77, "Pt 5d": 11, "O 2p": 1, "the rest": 11}, "states_at_the_fermi_level_per_eV_per_atom_of_its_element": {"Ti 3d": 1.17, "Pt 5d": 0.28, "O 2p": 0.057}}, "ground_state": {"method": "r²SCAN", "program": "our DFT code", "energy_above_hull_meV_per_atom": 0, "magnetic_order": "none"}, "notes_on_the_results": {"notes": ["Within 1.5 eV of the Fermi level the density of states, per eV and atom and averaged over about 0.1 eV, is highest (1.27) at +1.20 eV. Within 1.5 eV of the Fermi level it is lowest (0.55) at −1.25 eV."]}, "run_times": {"this_property": ["Our DFT code, r²SCAN single point with density of states (18 atoms, 252 k-points, 1,300-point k-mesh for the density of states): 20 s on 16 vCPUs (AMD EPYC)."]}}